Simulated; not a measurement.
{"property": "local vibrational modes of a defect", "host": "Hf₀.₅Zr₀.₅O₂ in hafnia's polar orthorhombic form, with Hf and Zr in alternate (001) planes", "formula": "HfZrO4", "defect": "W on a site of Hf paired with an interstitial O", "symbol": "W_Hf–O_i", "charge": "+2", "space_group_of_the_host": "Pc", "series": ["Local modes of an interstitial O paired with another defect, in Hf₀.₅Zr₀.₅O₂ in hafnia's polar orthorhombic form, with Hf and Zr in alternate (001) planes", "Local modes of W_Hf–O_i in Hf₀.₅Zr₀.₅O₂ in hafnia's polar orthorhombic form, with Hf and Zr in alternate (001) planes, by charge", "Local modes of W_Hf–O_i(+2) across hosts"], "method": "Every value is calculated by DFT, and not measured, in the plane-wave PAW program VASP 6.6.1, and is in the meta-GGA r²SCAN unless it's under another method's name. The cell has 96 sites, on the lattice of r²SCAN in our DFT code, with one mean-value k-point, a cutoff of 500 eV and the PAW files Hf_sv_GW, O_GW_new, W_sv_GW and Zr_sv_GW. Its charge has a uniform background, and its forces no correction for that. Each run began with a rough one in PBEsol, from neutral atoms, whose mismatch in charge can set off a BRMIX warning there. The form and spin that it starts from were the lowest at this charge in HSE06, in a search of many sites, shapes and spins in our DFT code, on an earlier build, in which this charge is stable for some Fermi levels. That leaves out states whose carrier spreads into the host's bands. Such a search misses a lower form in about 4% of cases. r²SCAN relaxed that start, and moved the light atom (O#1) by ±0.02 Å along three axes. The other force constants began as the perfect supercell's in r²SCAN, with guessed springs for new bonds. Those that a local mode needs were then calculated, by further moves along it, until at least 95% of it lay along calculated moves. That analysis is by our own code. To compare methods, the screened hybrid HSE06 and the GGAs PBEsol and RPBE were each set to relax the defect in that cell, and to move it there along the highest of those modes, up to three (only the highest of a degenerate set), allowing for a small change in their shape. All keep that one lattice. Each method's own would change its values. There is no dispersion term, spin–orbit coupling, temperature or zero-point expansion of the lattice.", "lab_check": "For modes of heavier atoms, r²SCAN passed a check against 45 measured lines in semiconductors, with none in an oxide. It found no mode for one. Its harmonic values of the rest were 2.0% off on average and 9% at worst, and its changes between defects in one host were 8% off, with the right sign in 269 of the 270 that were over 3%. HSE06 was about 2% off, and PBEsol and RPBE 3 to 4% too low. Over both H and heavier atoms, 45 isotope shifts were 4.6% off. Most of the measured lines were read in abstracts, reviews and tables, and no mode in a gap of the host's bands was among them.", "known_error": "In 95 defects in oxides, nitrides and other crystals with wide gaps, a cell of about twice this size changed local modes by 0.5% on average and 2.6% at most, but for one that relaxed otherwise. A 2×2×2 k-mesh changed those of about 120 defects by 0.2% on average and 3% at most. Harder PAW files at 950 eV changed 115 defects' modes by 0.5% on average and 7% at most. Moving every atom changed three defects' by at most 0.2%. A mode near a band's edge can count as local in one cell and not in another, and one can be missed if it's weakly localised, above all in a gap, or if it lies mostly on a displaced neighbour. Under 1,000 cm⁻¹ HSE06's values, which come from its forces, are now and then rough. ", "definitions": "A local mode here lies outside the perfect crystal's phonon bands (over 1% above their top, or in a gap and 2.5% clear of them), and has at least 30% of its kinetic energy on the light atoms and their neighbours. The defect's other atoms may have modes of their own, which are given apart, and only where they were calculated and lie over 2% above the bands. The point group is that of the atoms within about 3 Å of the defect, to 0.05 Å. Modes that it makes degenerate are given as one, at their mean, since the cell's shape and its k-points can split them, and can lower the point group too. Wavenumbers are harmonic unless they're called anharmonic, and are for each element's commonest isotope. Whether a mode shows in infrared absorption or Raman scattering isn't calculated. A light atom's force constants and own wavenumbers are with every other atom held, along its three principal axes, and aren't lines of a spectrum. Its quartiles are those of the wavenumbers among which its kinetic energy along that axis is shared once all atoms move. Inside the host's bands these are rough, since they rest mostly on the perfect crystal's force constants, and are no sharp lines. A small v is a vacancy.", "structure_in_r²SCAN": {"shape": "One W lies on a 7-fold site of Hf, with 7 O at 1.85 to 2.15 Å. One O lies 0.77 Å from a 3-fold site of O, with 1 O at 1.44 Å, 2 Zr at 2.12 to 2.15 Å and 1 Hf at 2.67 Å. Those two atoms are 3.00 Å apart. Of the host's other atoms, these have drawn apart: Zr–O from 2.16 to 2.85 Å.", "point_group": "C1", "atoms_Å": {"O#1": "0.000 0.000 0.000", "O#2": "-0.159 0.397 -1.370", "Zr#3": "-0.881 1.923 0.063", "Zr#4": "1.951 -0.903 0.043", "Hf#5": "-0.469 -0.887 2.478", "W#6": "-0.526 -0.989 -2.779"}, "largest_force_left_eV/Å": 0.003}, "electrons_in_r²SCAN": {"net_spin_μB": 0, "least_gap_within_one_spin_at_the_k_point_eV": 2.9, "energies_of_other_net_spins_above_it_unrelaxed_eV": {"2 μB": 2.99}}, "top_of_the_host's_phonon_bands_in_r²SCAN": "784 cm⁻¹, from the force constants of a perfect cell of 144 sites. Those lack the long-range field of the longest longitudinal optical waves, which may lie higher, or in a gap. Without that field a gap among the optical bands can also close, and a mode in it then isn't listed.", "local_modes": [{"r²SCAN_wavenumber_cm⁻¹": 960, "degeneracy": 1, "lies": "23% above the host's phonon bands", "motion": "It mainly stretches O#2–O#1.", "shares_of_its_kinetic_energy": {"O#2": 0.56, "O#1": 0.41}, "moves_for_a_longest_of_1": {"O#1": "0.13 -0.32 0.78", "O#2": "-0.07 0.06 -1.00"}, "changes_of_bonds_with_those_moves": {"O#1–O#2": 1.82, "O#1–Zr#3": 0.34, "O#1–Zr#4": -0.27, "O#1–Hf#5": -0.8}, "isotopes_in_r²SCAN": [{"change": "¹⁸O in place of ¹⁶O at O#1", "wavenumber_cm⁻¹": 939, "shift_cm⁻¹": -21.6}, {"change": "¹⁸O in place of ¹⁶O at O#2", "wavenumber_cm⁻¹": 930, "shift_cm⁻¹": -30.1}], "by_method_cm⁻¹": {"r²SCAN": 960, "HSE06": 1065, "PBEsol": 926, "RPBE": 913}, "methods'_range_as_%_of_their_mean": 15.7}], "light_atoms_in_r²SCAN": [{"atom": "O#1", "neighbours_Å": {"O#2": 1.435, "Zr#3": 2.116, "Zr#4": 2.15, "Hf#5": 2.674}, "principal_axes": [{"axis": "0.25 -0.45 0.86", "force_constant_eV/Å²": 29.0, "own_wavenumber_cm⁻¹": 702, "quartiles_cm⁻¹": [330, 630, 960]}, {"axis": "-0.58 0.64 0.50", "force_constant_eV/Å²": 17.9, "own_wavenumber_cm⁻¹": 551, "quartiles_cm⁻¹": [500, 560, 620]}, {"axis": "0.77 0.63 0.10", "force_constant_eV/Å²": 5.37, "own_wavenumber_cm⁻¹": 302, "quartiles_cm⁻¹": [180, 300, 360]}]}], "bonds_by_method_Å": {"O#1–O#2": {"r²SCAN": 1.435, "HSE06": 1.405, "PBEsol": 1.433, "RPBE": 1.448}}, "host_crystal": {"primitive_cell_Å": ["0.0000 5.0511 0.0000", "-0.0077 0.0000 5.0781", "5.2654 0.0000 -0.0080"], "supercell_matrices": {"96 sites": [[0, 0, 2], [1, 2, 0], [-2, 0, 1]]}}, "run_times": ["r²SCAN relaxation, force constants and local modes, in VASP, in the small cell (97 atoms): 3,159 s on 16 vCPUs (AMD EPYC).", "HSE06 relaxation and displacements, in VASP, in the small cell (97 atoms): 8,875 s on 32 vCPUs (AMD EPYC).", "PBEsol relaxation and displacements, in VASP, in the small cell (97 atoms): 568 s on 16 vCPUs (AMD EPYC).", "RPBE relaxation and displacements, in VASP, in the small cell (97 atoms): 916 s on 16 vCPUs (AMD EPYC).", "r²SCAN single point at another spin, in VASP, in the small cell (97 atoms): 616 s on 16 vCPUs (Intel Xeon)."]}